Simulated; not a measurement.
{"material": "R-3m LaCuO₂(01-12) on P4/nmm BiOBr(001)", "family": "junctions of semiconductors and insulators", "design": {"substrate": "BiOBr", "film": "LaCuO2", "fit": 1}, "method": "One abrupt interface between two stoichiometric slabs in vacuum, at 0 K, with the film strained to the substrate. Indices are on the axes of each space group's standard setting. Each crystal was relaxed beforehand in r²SCAN+rVV10 in VASP. The learned potential PET-MAD ranked its faces and endings, and with D3 chose the arrangement, and but for magnetic metals and some other magnets set the film's thinning and inner displacements and each slab's far face, which DFT holds as they are. r²SCAN+rVV10 in our DFT code (PAW, 480 eV, dipole correction) relaxed up to 6 Å on each side of the interface, and the same atoms of each slab alone, for up to three pairs of endings. The values are those of the pair with the highest work of separation less the cost of its two cuts, which is the potential's less what the bare slabs gain in DFT. Band edges are those of the unstrained bulk crystals in HSE06, plus any spin–orbit shift, lined up by the atoms' potentials in each slab's middle, and followed to the interface along any field there. The spin–orbit shifts of BiOBr and LaCuO₂ are HSE06's own, on that build. They're how far the whole zone's edges move, against the mean potential, when the coupling is turned on.", "check_against_measurements": {"summary": "The valence offsets were compared with published measurements on 103 pairs, whatever face was measured, and the conduction offsets on 40, many of them derived from measured gaps. They were 0.91 and 0.93 eV off (root mean square). Half of the valence offsets were within 0.38 eV, but 19 missed by over 1 eV, and the worst by 3.9 eV. Sorted afterwards, those with a face that is said to be made neutral by a partly filled plane, or with a warning of a field, did no better than predicting no change, and those with a gap of over 6 eV were about 1.2 eV off. The work and the dipole are unchecked. About a fifth of the library was added after this comparison: most of its magnets, ordered alloys and semimetals, every crystal of over 24 atoms, and those with Pr, Nd or a noble gas.", "properties": {"valence offset": {"bar": "missed, with a mean error in a change of 0.92 eV, against a bar of 0.35 and 1.76 for predicting no change", "least_change_taken_as_resolved": "0.95 eV"}, "conduction offset": {"bar": "missed, with a mean error in a change of 0.70 eV, against a bar of 0.35 and 1.42 for predicting no change", "least_change_taken_as_resolved": "0.95 eV"}}}, "known_limit": "Our DFT code often warns that a k-mesh, which is shifted off Γ, lacks the crystal's symmetry. For 107 bulk crystals with that warning, the HSE06 gaps were within 0.1 eV of VASP's. Its effect on the slabs is untested.", "warnings": ["Nothing tests how far the two crystals would react in time, or whether this interface could be grown. Other faces, endings or oxygen contents can give very different values."], "caution": "Some of these results are doubtful; see the notes after them.", "substrate": {"formula": "BiOBr", "space_group": "P4/nmm", "lattice_lengths_A": [3.926, 3.926, 8.146], "face": "(001)", "cells_in_the_ending": 1, "outer_planes_before_relaxing": "Br, Bi at 1.5 Å, O₂ at 2.8 Å", "on_the_relaxed_bare_face": "each element's outermost atom lies at a depth of 0.0 Å for Br, 1.6 Å for Bi and 2.8 Å for O", "hse06_gap_eV": 2.68, "r2scan_rvv10_gap_without_spin_orbit_coupling_eV": 2.52, "spin_orbit_coupling_included": true, "bare_ionisation_energy_eV": 7.82, "bare_electron_affinity_eV": 5.15}, "film": {"formula": "LaCuO2", "space_group": "R-3m", "lattice_lengths_A": [3.832, 3.832, 16.906], "face": "(01-12)", "cells_in_the_ending": 1, "outer_planes_before_relaxing": "O, LaCu at 0.7 Å, O at 1.3 Å", "on_the_relaxed_bare_face": "each element's outermost atom lies at a depth of 0.0 Å for O, 0.6 Å for La and 0.6 Å for Cu", "note": "The lattice lengths are the unstrained crystal's, and the bare levels the strained film's.", "hse06_gap_eV": 3.82, "r2scan_rvv10_gap_without_spin_orbit_coupling_eV": 2.72, "spin_orbit_coupling_included": true, "bare_ionisation_energy_eV": 5.39, "bare_electron_affinity_eV": 1.57}, "fit": "2 cells of LaCuO₂(01-12) on 3 of BiOBr(001), with [2-1-10] along [100], in 46.2 Å² and 102 atoms; the film is strained by +2.5% and −2.7% in the plane and +0.6% along its normal", "values": {"valence_offset_eV": 2.13, "conduction_offset_eV": 3.27, "work_of_separation_J_per_m2": 0.37, "shortest_distance_across_A": 3.31, "interface_dipole_eV": -0.31, "alignment": "staggered (type II), with the lower conduction edge in BiOBr and the higher valence edge in LaCuO₂"}, "standard_errors": {"valence_offset_eV": 0.2, "conduction_offset_eV": 0.2, "interface_dipole_eV": 0.2}, "definitions": {"valence_offset_eV": "The film's valence edge less the substrate's.", "conduction_offset_eV": "The film's conduction edge less the substrate's.", "work_of_separation_J_per_m2": "The energy to part the interface into two relaxed slabs, with the film still strained.", "shortest_distance_across_A": "The shortest distance between an atom of the substrate and one of the film.", "interface_dipole_eV": "How far joining raises the film's levels against the substrate's, from where a common vacuum level puts them.", "standard_errors": "Rough allowances for tied endings, a field in a slab, charge in r²SCAN's bands or a semimetal's gap on the k-mesh. They aren't statistical, and leave out the method's own error."}, "search": ["the learned potential PET-MAD, with D3's dispersion, relaxed 32 placings, and has a work of separation of 0.58 J/m² for this one", "BiOBr ends, before relaxing and in one cell of its face, in Br, Bi at 1.5 Å, O₂ at 2.8 Å", "LaCuO₂ ends, before relaxing and in one cell of its face, in O, LaCu at 0.7 Å, O at 1.3 Å"], "other_endings": [], "bonding": "shortest distance across 3.31 Å (La–Br, the film's atom first); contacts within 1.17 times their covalent radii and 0.7 Å of both atoms' shortest: La–Br 4.3 per nm² at 3.31–3.32 Å", "structure": {"cell_A": [[3.926, 0.0, 0.0], [0.0, 11.777, 0.0], [0.0, 0.0, 56.0]], "symbols": "Br Bi O O Bi Br Br Bi O O Bi Br Br Bi O O Bi Br Br Bi O O Bi Br Br Bi O O Bi Br Br Bi O O Bi Br Br Bi O O Bi Br Br Bi O O Bi Br Br Bi O O Bi Br O La Cu O O La Cu O O La Cu O O La Cu O O La Cu O O La Cu O O La Cu O O La Cu O O La Cu O O La Cu O O La Cu O O La Cu O", "substrate_atoms": 54, "positions_from_the_learned_potential_A": [[1.96, 0.0, 7.53], [3.92, 1.96, 9.12], [3.92, 0.0, 10.37], [1.96, 1.96, 10.37], [1.96, 0.0, 11.61], [0.0, 1.96, 13.15], [1.96, 0.0, 15.71], [0.0, 1.96, 17.25], [0.0, 0.0, 18.5], [1.96, 1.96, 18.5], [1.96, 0.0, 19.75], [0.0, 1.96, 21.3], [1.96, 0.0, 23.85], [3.92, 1.95, 25.36], [3.92, 11.77, 26.64], [1.96, 1.95, 26.64], [1.96, 11.75, 27.85], [3.93, 1.97, 29.51], [1.96, 3.93, 7.53], [3.92, 5.89, 9.12], [3.92, 3.93, 10.37], [1.96, 5.89, 10.37], [1.96, 3.93, 11.61], [0.0, 5.89, 13.15], [1.96, 3.93, 15.71], [0.0, 5.89, 17.25], [0.0, 3.93, 18.5], [1.96, 5.89, 18.5], [1.96, 3.93, 19.75], [0.0, 5.89, 21.3], [1.96, 3.93, 23.85], [3.92, 5.89, 25.33], [3.92, 3.92, 26.62], [1.96, 5.88, 26.6], [1.96, 3.94, 27.81], [3.92, 5.92, 29.37], [1.96, 7.86, 7.53], [3.92, 9.81, 9.12], [3.92, 7.85, 10.37], [1.96, 9.82, 10.37], [1.96, 7.85, 11.61], [0.0, 9.81, 13.15], [1.96, 7.85, 15.71], [0.0, 9.81, 17.25], [0.0, 7.85, 18.5], [1.96, 9.81, 18.5], [1.96, 7.85, 19.75], [0.0, 9.81, 21.3], [1.96, 7.85, 23.85], [3.92, 9.83, 25.33], [3.92, 7.86, 26.58], [1.96, 9.84, 26.6], [1.96, 7.88, 27.8], [3.92, 9.75, 29.45], [3.91, 1.79, 48.47], [1.94, 0.65, 47.94], [3.91, 3.45, 47.83], [3.91, 5.14, 47.28], [1.94, 0.72, 45.61], [3.9, 5.3, 44.91], [1.94, 2.38, 44.91], [1.94, 4.02, 44.21], [3.91, 5.44, 42.48], [1.94, 4.15, 41.8], [3.9, 1.21, 41.8], [3.91, 2.87, 41.13], [1.94, 4.26, 39.37], [3.91, 2.97, 38.7], [1.94, 5.92, 38.7], [1.94, 1.69, 38.02], [3.91, 3.16, 36.31], [1.95, 1.86, 35.57], [3.91, 4.8, 35.58], [3.91, 6.47, 34.91], [1.95, 2.06, 33.25], [3.91, 6.63, 32.52], [1.95, 3.78, 32.81], [1.95, 5.45, 32.23], [3.91, 7.68, 48.47], [1.94, 6.54, 47.94], [3.91, 9.34, 47.83], [3.91, 11.03, 47.28], [1.94, 6.61, 45.61], [3.9, 11.19, 44.91], [1.94, 8.27, 44.91], [1.94, 9.91, 44.21], [3.91, 11.33, 42.48], [1.94, 10.04, 41.8], [3.9, 7.1, 41.8], [3.91, 8.76, 41.13], [1.94, 10.15, 39.37], [3.91, 8.86, 38.7], [1.94, 0.03, 38.7], [1.94, 7.58, 38.02], [3.91, 9.05, 36.31], [1.95, 7.76, 35.58], [3.91, 10.69, 35.58], [3.91, 0.57, 34.89], [1.95, 8.0, 33.25], [3.91, 0.7, 32.48], [1.95, 9.7, 32.71], [1.95, 11.33, 32.03]], "relaxed_positions_A": [[1.96, 0.0, 7.53], [3.92, 1.96, 9.12], [3.92, 0.0, 10.37], [1.96, 1.96, 10.37], [1.96, 0.0, 11.61], [0.0, 1.96, 13.15], [1.96, 0.0, 15.71], [0.0, 1.96, 17.25], [0.0, 0.0, 18.5], [1.96, 1.96, 18.5], [1.96, 0.0, 19.75], [0.0, 1.96, 21.3], [1.96, 0.0, 23.85], [3.92, 1.95, 25.43], [3.93, 11.77, 26.68], [1.96, 1.95, 26.67], [1.96, 11.74, 27.92], [3.92, 1.98, 29.49], [1.96, 3.93, 7.53], [3.92, 5.89, 9.12], [3.92, 3.93, 10.37], [1.96, 5.89, 10.37], [1.96, 3.93, 11.61], [0.0, 5.89, 13.15], [1.96, 3.93, 15.71], [0.0, 5.89, 17.25], [0.0, 3.93, 18.5], [1.96, 5.89, 18.5], [1.96, 3.93, 19.75], [0.0, 5.89, 21.3], [1.96, 3.93, 23.85], [3.92, 5.89, 25.37], [3.92, 3.92, 26.65], [1.96, 5.87, 26.61], [1.96, 3.94, 27.87], [3.92, 5.92, 29.37], [1.96, 7.86, 7.53], [3.92, 9.81, 9.12], [3.92, 7.85, 10.37], [1.96, 9.82, 10.37], [1.96, 7.85, 11.61], [0.0, 9.81, 13.15], [1.96, 7.85, 15.71], [0.0, 9.81, 17.25], [0.0, 7.85, 18.5], [1.96, 9.81, 18.5], [1.96, 7.85, 19.75], [0.0, 9.81, 21.3], [1.96, 7.85, 23.85], [3.92, 9.83, 25.38], [3.92, 7.86, 26.6], [1.96, 9.83, 26.63], [1.96, 7.87, 27.85], [3.92, 9.74, 29.45], [3.91, 1.79, 48.51], [1.95, 0.66, 47.99], [3.91, 3.45, 47.88], [3.91, 5.15, 47.32], [1.95, 0.73, 45.65], [3.91, 5.3, 44.95], [1.95, 2.38, 44.96], [1.95, 4.03, 44.26], [3.91, 5.45, 42.52], [1.95, 4.16, 41.85], [3.91, 1.22, 41.85], [3.91, 2.88, 41.17], [1.95, 4.27, 39.42], [3.91, 2.98, 38.74], [1.95, 5.93, 38.74], [1.95, 1.7, 38.07], [3.91, 3.17, 36.32], [1.95, 1.89, 35.62], [3.91, 4.82, 35.62], [3.91, 6.47, 34.94], [1.95, 2.06, 33.23], [3.91, 6.6, 32.6], [1.95, 3.76, 32.68], [1.95, 5.43, 32.12], [3.91, 7.68, 48.51], [1.95, 6.55, 47.99], [3.91, 9.34, 47.88], [3.91, 11.04, 47.32], [1.95, 6.62, 45.65], [3.91, 11.19, 44.95], [1.95, 8.27, 44.96], [1.95, 9.92, 44.26], [3.91, 11.33, 42.52], [1.95, 10.05, 41.85], [3.91, 7.11, 41.85], [3.91, 8.77, 41.17], [1.95, 10.16, 39.42], [3.91, 8.87, 38.74], [1.95, 0.04, 38.74], [1.95, 7.59, 38.07], [3.91, 9.07, 36.33], [1.95, 7.8, 35.63], [3.91, 10.7, 35.61], [3.91, 0.57, 34.9], [1.95, 8.03, 33.24], [3.91, 0.68, 32.55], [1.95, 9.69, 32.58], [1.95, 11.33, 31.88]], "largest_force_eV_per_A": 0.04}, "notes_on_the_results": {"warnings": ["In r²SCAN's narrower gaps the two crystals' bands overlap, so charge that passes between them may make the offsets too small.", "The comparison with measurements had no search of the whole zone, and took every spin–orbit shift from r²SCAN, so it doesn't test how the edges of BiOBr and LaCuO₂ are found here."]}, "run_times": ["structure search with the learned potential PET-MAD and D3 (102 atoms): 208 s on 16 vCPUs (AMD EPYC).", "r²SCAN+rVV10 potentials and edges of a bulk crystal in our DFT code, 2 runs (4 to 6 atoms): 6 to 9 s each on 16 vCPUs (AMD EPYC, Intel Xeon).", "HSE06 band edges of a bulk crystal in our DFT code, 2 runs (4 to 6 atoms): 7 to 8 s each on 16 vCPUs (AMD EPYC).", "r²SCAN+rVV10 relaxation of a slab in our DFT code, 3 runs (48 to 102 atoms): 52 to 294 s each on 16 vCPUs (Intel Xeon).", "r²SCAN+rVV10 single point of a slab in our DFT code, 3 runs (48 to 102 atoms): 26 to 458 s each on 16 vCPUs (Intel Xeon).", "HSE06 band edges of BiOBr, at listed points and over the zone, in our DFT code (6 atoms): 13 s on 16 vCPUs (AMD EPYC).", "HSE06 band edges of BiOBr over the zone, without and with spin–orbit coupling, each started from r²SCAN, in our DFT code (6 atoms): 175 s on 16 vCPUs (Intel Xeon).", "HSE06 band edges of LaCuO₂, at listed points and over the zone, in our DFT code (4 atoms): 14 s on 16 vCPUs (AMD EPYC).", "HSE06 band edges of LaCuO₂ over the zone, without and with spin–orbit coupling, each started from r²SCAN, in our DFT code (4 atoms): 58 s on 16 vCPUs (Intel Xeon)."]}